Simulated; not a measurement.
{"property": "nucleation of a metal on a surface: a small cluster, flat against heaped", "metal": "Sn", "atoms": 6, "substrate": "monolayer WS₂", "series": ["Sn clusters on monolayer WS₂, by the number of atoms", "Clusters of 6 atoms on monolayer WS₂, by the metal", "Clusters of 6 Sn atoms, by the substrate"], "slab": "It's one free-standing layer. Its cell has 48 atoms.", "method": "Plane-wave PAW DFT, with a dipole correction, a 2×2 k-mesh and 0.03 eV of Gaussian smearing, from which the energies are extrapolated to none. r²SCAN+rVV10 (cutoff 450 eV) chose the structures. PBEsol (420 eV) and rev-vdW-DF2 (420 eV) relaxed those again wherever they give a value, with no wider search. Each of these has its own lattice constant. HSE06+D3(BJ) (420 eV) gives single points on r²SCAN+rVV10's structures. In the DFT code each final energy had a search for lower electronic states with collinear spins, which doesn't try every magnetic order. There is no spin–orbit, zero-point or thermal term, and no vibrations were calculated. The free atom is in each method's lowest state, which needn't be the real atom's.", "search": "The learned potentials PET-MAD-S v1.6.0 and PET-OMat-S v1.0.0 (with D3) and a third one relaxed 530 random, grown and altered starts, and any that split or came within 4.3 Å of its periodic image was dropped. r²SCAN+rVV10 at 450 eV on a 1×1 k-mesh shifted off Γ began to relax 20 of their low structures, and went on with 8, of which 4 had the full settings. A potential also chose some of the relaxations' steps, but every structure here ends on DFT's own forces (at most 0.06 eV/Å, or 0.08 in the other relaxed methods).", "definitions": "A cluster is heaped if an atom sits on top of others, or stands over 1.2 Å above one and clearly further from the slab, so an upright one counts. Any other is called flat, and can be tilted, puckered or even three-dimensional. Either may be a saddle. One under which a bond of the slab has parted counts apart, as reacted. Reactions, alloying and defects weren't searched for. But for their difference, the energies are of the lower of flat and heaped, and a positive binding is a gain.", "known_errors": "This method missed our own marks against measurements. In r²SCAN+rVV10, dimers' binding on metals had a median error of 47% (0.09 eV; always guessing the measured median gives 34%), too strong in 6 of 14, with the right sign in 10 of 11 changes over 0.1 eV. Lone atoms' binding, nearly all on metals, had a median error of 26% (0.53 eV; always guessing the measured median gives 15%), too strong in 21 of 26, with the right sign in 48 of 62 changes over 0.1 eV. Whether the flat cluster of six is the lower gave the observed wetting in 50 of 59 pairs, and wrongly said 'wets' in 9 and 'does not wet' in 0, while guessing that metals alone are wetted gets 50. No nitride, silica or passivated face was among these. A search of twice the effort from another seed, on 25 random pairs of this sort, ended over 0.1 eV lower for 8 of 129 structures and as much higher for 1 (by at most 1.2 eV, or 11% of that one's binding against free atoms). It found 6 forms that the first hadn't, and missed 3. With a denser mesh (and a metal one layer thicker) or a wider sheet, the binding per atom of 12 clusters of four against free atoms moved by at most 0.09 eV (2%). Heaped less flat moved by at most 0.11 eV (10% of its mean size), but for one case whose new search missed the lowest heap, by 2.0 eV.", "doubts": ["Some of these results are doubtful; see the notes after them."], "note": "Its flat form's atoms differ in height by 1.2 Å, so that form isn't a level layer.", "energies_eV": {"heaped less flat, for the whole cluster (positive if flat is lower)": {"r²SCAN+rVV10": -1.09, "PBEsol": -1.14, "rev-vdW-DF2": -0.92, "HSE06+D3(BJ)": -0.65}, "binding per atom, against lone adatoms": {"r²SCAN+rVV10": 1.77, "PBEsol": 1.93, "rev-vdW-DF2": 1.73, "HSE06+D3(BJ)": 1.65}, "binding of the last atom, against a lone adatom": {"r²SCAN+rVV10": 2.54, "PBEsol": 2.72, "rev-vdW-DF2": 2.41}, "binding per atom, against free atoms": {"r²SCAN+rVV10": 2.79, "PBEsol": 2.95, "rev-vdW-DF2": 2.77, "HSE06+D3(BJ)": 2.86}, "binding against two clusters, of 4 and 2 atoms": {"r²SCAN+rVV10": 3.09, "PBEsol": 3.23, "rev-vdW-DF2": 2.73, "HSE06+D3(BJ)": 2.44}, "binding against two clusters, of 3 and 3 atoms": {"r²SCAN+rVV10": 3.53, "PBEsol": 3.58, "rev-vdW-DF2": 3.23}}, "agreement_on_the_sign": {"heaped less flat, for the whole cluster (positive if flat is lower)": "all 4 DFT methods agree", "binding per atom, against lone adatoms": "all 4 DFT methods agree"}, "structures_in_r²SCAN+rVV10": {"surface_cell_ang": [[12.68, 0.0], [6.34, 10.98]], "flat": {"shape": "three-dimensional", "raised_atoms": 0, "distances_between_neighbours_ang": [2.78, 2.8, 2.9, 2.9, 2.9, 2.92, 2.92, 3.06, 3.07], "each_atom's_nearest_in_the_slab_ang": ["S 2.98", "S 4.31", "S 3.45", "S 3.12", "S 3.98", "S 2.91"], "heights_over_the_clean_slab's_highest_atom_but_H_ang": [2.8, 3.97, 3.19, 2.98, 3.87, 2.82], "largest_move_of_a_slab_atom_but_H_ang": 0.02, "bader_charge_e": 0.47, "atoms'_Hirshfeld_moments_muB": [0.0, 0.0, 0.0, 0.0, 0.0, 0.0], "moment_of_the_cell_muB": 0.0, "highest_filled_and_lowest_empty_level_on_the_mesh_from_the_vacuum_eV": [-4.54, -3.93], "binding_within_the_cluster_lifted_off_and_frozen_eV": 14.22, "binding_of_that_frozen_cluster_to_the_slab_eV": 1.41, "distance_to_its_periodic_image_ang": 5.6, "atoms_from_its_middle_ang": ["Sn 1.18 2.03 -0.47", "Sn -1.18 0.81 0.70", "Sn -3.57 -0.37 -0.08", "Sn 3.57 0.40 -0.29", "Sn 1.22 -0.84 0.60", "Sn -1.23 -2.03 -0.45"], "nearest_slab_atoms_ang": ["S -1.17 -1.43 -3.30", "S 0.42 1.32 -3.27", "S 3.58 1.31 -3.28"]}, "heaped": {"shape": "three-dimensional", "raised_atoms": 3, "distances_between_neighbours_ang": [2.87, 2.88, 2.88, 2.88, 2.9, 2.91, 2.91, 2.91, 3.25, 3.31, 3.32, 3.37, 3.4], "each_atom's_nearest_in_the_slab_ang": ["S 3.66", "S 5.86", "S 3.53", "S 3.53", "S 5.85", "S 6.00"], "heights_over_the_clean_slab's_highest_atom_but_H_ang": [3.37, 5.72, 3.35, 3.35, 5.71, 5.76], "largest_move_of_a_slab_atom_but_H_ang": 0.01, "bader_charge_e": 0.14, "atoms'_Hirshfeld_moments_muB": [0.0, 0.0, 0.0, 0.0, 0.0, 0.0], "moment_of_the_cell_muB": 0.0, "highest_filled_and_lowest_empty_level_on_the_mesh_from_the_vacuum_eV": [-5.24, -3.67], "binding_within_the_cluster_lifted_off_and_frozen_eV": 16.06, "binding_of_that_frozen_cluster_to_the_slab_eV": 0.65, "distance_to_its_periodic_image_ang": 9.3, "atoms_from_its_middle_ang": ["Sn -1.07 0.61 -1.17", "Sn -1.83 -0.89 1.17", "Sn 0.22 -1.99 -1.19", "Sn 1.83 0.83 -1.19", "Sn -0.16 2.04 1.16", "Sn 1.02 -0.58 1.22"], "nearest_slab_atoms_ang": ["S 0.87 1.30 -4.55", "S -0.72 -1.45 -4.55", "S -2.30 1.30 -4.55"]}}, "states_in_HSE06+D3(BJ)": {"flat": {"moment_of_the_cell_muB": 0.0, "highest_filled_and_lowest_empty_level_on_the_mesh_from_the_vacuum_eV": [-4.55, -3.76]}, "heaped": {"moment_of_the_cell_muB": 0.0, "highest_filled_and_lowest_empty_level_on_the_mesh_from_the_vacuum_eV": [-5.39, -3.47]}, "clean slab": {"band_edges_from_the_vacuum_on_a_3x3_mesh_through_Gamma_eV": [-6.12, -3.79]}, "D3's_part_of_heaped_less_flat_which_can_jump_with_coordination_eV": 0.96}, "beyond_DFT": "RPA single points on r²SCAN+rVV10's structures put the heaped cluster -1.20 eV from the flat one. They take PBEsol's orbitals without spin, a cutoff of 570 eV, a screening cutoff of 300 eV and the same k-mesh, and their convergence in those wasn't tested.", "lone_adatom": {"binding_against_the_free_atom_eV": {"r²SCAN+rVV10": 1.01, "PBEsol": 1.02, "rev-vdW-DF2": 1.03, "HSE06+D3(BJ)": 1.21}, "in_r²SCAN+rVV10": {"each_atom's_nearest_in_the_slab_ang": ["S 2.57"], "heights_over_the_clean_slab's_highest_atom_but_H_ang": [2.55], "largest_move_of_a_slab_atom_but_H_ang": 0.02, "bader_charge_e": 0.27, "atoms'_Hirshfeld_moments_muB": [1.4], "moment_of_the_cell_muB": 2.0, "highest_filled_and_lowest_empty_level_on_the_mesh_from_the_vacuum_eV": [-4.58, -3.66]}}, "free_atom's_unpaired_electrons": {"r²SCAN+rVV10": 2.0, "PBEsol": 2.0, "rev-vdW-DF2": 2.0, "HSE06+D3(BJ)": 2.0}, "clean_slab_in_r²SCAN+rVV10": {"band_edges_from_the_vacuum_on_a_3x3_mesh_through_Gamma_eV": [-5.95, -3.98]}, "other_runs": "Those of the lone adatom, the clean slab and the other references are in this pair's record of two atoms, and each smaller cluster's in its own.", "notes_on_the_results": {"doubts": ["The program questioned the state or energy of the free atom in PBEsol (fractionally_occupied_shell) and the free atom in rev-vdW-DF2 (fractionally_occupied_shell)."]}, "run_times": ["relaxations with a learned potential, and not DFT, 5 runs (54 atoms): 1 to 15 s each on one shared H100.", "search for a cluster's structures on the learned potential PET-MAD-S v1.6.0 (54 atoms): 217 s on 8 vCPUs (Intel Xeon).", "search for a cluster's structures on the learned potential PET-OMat-S v1.0.0 (54 atoms): 387 s on 8 vCPUs (AMD EPYC).", "r²SCAN+rVV10 points of a first look at a cluster, in the DFT code, 9 runs (54 atoms): 111 to 169 s each on 8 vCPUs (AMD EPYC, AMD EPYC 9755, Intel Xeon).", "r²SCAN+rVV10 points of a first look at a cluster (first steps chosen on PET-OMat-S v1.0.0, corrected to them), in the DFT code, 4 runs (54 atoms): 78 to 241 s each on 8 vCPUs (AMD EPYC, AMD EPYC 9755, Intel Xeon).", "r²SCAN+rVV10 points of a first look at a cluster (first steps chosen on PET-MAD-S v1.6.0, corrected to them), in the DFT code, 7 runs (54 atoms): 83 to 254 s each on 8 vCPUs (AMD EPYC, Intel Xeon).", "r²SCAN+rVV10 points that relax a cluster, in the DFT code, 4 runs (54 atoms): 34 to 508 s each on 8 vCPUs (AMD EPYC, AMD EPYC 9755, Intel Xeon).", "r²SCAN+rVV10 points that relax a cluster (first steps chosen on PET-OMat-S v1.0.0, corrected to them), in the DFT code (54 atoms): 86 s on 8 vCPUs (Intel Xeon).", "r²SCAN+rVV10 points that relax a cluster (first steps chosen on PET-MAD-S v1.6.0, corrected to them), in the DFT code (54 atoms): 227 s on 8 vCPUs (Intel Xeon).", "r²SCAN+rVV10 points that relax a cluster, with the search for lower states, in the DFT code, 4 runs (54 atoms): 274 to 371 s each on 16 vCPUs (AMD EPYC 9755, Intel Xeon, Intel Xeon 6975P-C).", "PBEsol points that relax a cluster, with the search for lower states, in the DFT code, 2 runs (54 atoms): 72 to 127 s each on 16 vCPUs (Intel Xeon 6975P-C).", "rev-vdW-DF2 points that relax a cluster, with the search for lower states, in the DFT code, 2 runs (54 atoms): 101 to 133 s each on 16 vCPUs (AMD EPYC, Intel Xeon Platinum 8488C).", "HSE06+D3(BJ) single point of a cluster on its slab, with the search for lower states, in the DFT code, 2 runs (54 atoms): 608 to 1,619 s each on 32 vCPUs (Intel Xeon).", "r²SCAN+rVV10 single points of a cluster lifted off its slab, with the search for lower states, in the DFT code, 2 runs (6 atoms): 77 to 157 s each on 8 vCPUs (AMD EPYC, AMD EPYC 9755).", "RPA single points on PBEsol's orbitals in the DFT code (54 atoms): 6,731 s on one H100."]}